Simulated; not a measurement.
{"series": "O replaced by 2 X (7.5 per nm², or 1 for each (1×1) cell of the unreconstructed face), on bare hexagonal La₂O₃(0001)", "what_changes": "the halogen X", "about": "These values are gathered from the members' own records, and the series may have further members that aren't given here. A pair of members is compared in the methods that have both. The methods disagree on it if two put it in opposite orders, each by more than any stated margin, and it's otherwise too close to tell if one is within that margin. Signs are counted likewise. A percentage is null where the mean size is within the margin. Agreement between methods doesn't show that they're right.", "quantities": [{"quantity": "the mean energy of O(surface) + 2 HX(g) → 2 X(surface) + H₂O(g), in eV", "methods_and_checks": ["r²SCAN+rVV10, on the lowest structures that a search on learned potentials and DFT's relaxations found. A mean or a change counts from the starting surface. RPBE, rev-vdW-DF2 and HSE06 are single points on the r²SCAN+rVV10 structures and lattice, and of those only rev-vdW-DF2 has dispersion. The cell keeps the untreated lattice, so a modified layer can be strained. Energies have no zero-point, thermal or spin–orbit terms, and none is a barrier. These values haven't been checked against measurements."], "members": [{"member": "F", "note": "Back bonds broken in the cell, besides those of the atoms that were exchanged: 12. Added atoms that lie beneath a neighbour: 9. Atoms other than H, N, O, S and halogens that lie over 1.2 Å from the starting places that they best match: 9 La (up to 2.3 Å). With so many moved, another matching of the atoms could give far fewer broken and new bonds. New bonds among the surface's own atoms: 12 La–O.", "r²SCAN+rVV10": -3.46, "RPBE": -2.86, "rev-vdW-DF2": -3.15, "HSE06": -3.3}, {"member": "Cl", "note": "Back bonds broken in the cell, besides those of the atoms that were exchanged: 9. Added atoms that lie beneath a neighbour: 9. Atoms other than H, N, O, S and halogens that lie over 1.2 Å from the starting places that they best match: 9 La (up to 4.9 Å; 6 lifted by over 1.5 Å, and at most 4.3). With so many moved, another matching of the atoms could give far fewer broken and new bonds. New bonds among the surface's own atoms: 6 La–O.", "r²SCAN+rVV10": -2.82, "RPBE": -2.25, "rev-vdW-DF2": -2.55, "HSE06": -2.75}], "agreement": {"margin": 0.03, "all methods": {"on_each_member's_sign": {"agree": 2, "disagree": 0}, "on_each_pair's_order": {"agree": 1, "disagree": 0}}, "RPBE against r²SCAN+rVV10": {"on_each_member's_sign": {"agree": 2, "disagree": 0}, "on_each_pair's_order": {"agree": 1, "disagree": 0}, "mean_difference": 0.585, "mean_absolute_difference_as_percent_of_the_mean_size": 18.6, "mean_absolute_difference_in_changes_between_members_as_percent_of_their_mean_size": 4.7}, "rev-vdW-DF2 against r²SCAN+rVV10": {"on_each_member's_sign": {"agree": 2, "disagree": 0}, "on_each_pair's_order": {"agree": 1, "disagree": 0}, "mean_difference": 0.29, "mean_absolute_difference_as_percent_of_the_mean_size": 9.2, "mean_absolute_difference_in_changes_between_members_as_percent_of_their_mean_size": 6.3}, "HSE06 against r²SCAN+rVV10": {"on_each_member's_sign": {"agree": 2, "disagree": 0}, "on_each_pair's_order": {"agree": 1, "disagree": 0}, "mean_difference": 0.115, "mean_absolute_difference_as_percent_of_the_mean_size": 3.7, "mean_absolute_difference_in_changes_between_members_as_percent_of_their_mean_size": 14.1}}}, {"quantity": "the rise of the vacuum level over the slab's inside, in eV", "methods_and_checks": ["r²SCAN+rVV10, on the lowest structures that a search on learned potentials and DFT's relaxations found. A mean or a change counts from the starting surface. RPBE, rev-vdW-DF2 and HSE06 are single points on the r²SCAN+rVV10 structures and lattice, and of those only rev-vdW-DF2 has dispersion. The cell keeps the untreated lattice, so a modified layer can be strained. Energies have no zero-point, thermal or spin–orbit terms, and none is a barrier. These values haven't been checked against measurements. A rebuilt layer's shift of levels depends on the structure that its search ended in, which all the methods share. In 76 such layers a second search moved it by a mean 22% (0.24 eV) in r²SCAN+rVV10, and by up to 2 eV, with a change of sign. It moved 78 plain overlayers' shifts by a mean 4%, and seven of those by 0.05 to 0.5 eV."], "members": [{"member": "F", "r²SCAN+rVV10": -0.22, "RPBE": -0.11, "rev-vdW-DF2": -0.21, "HSE06": -0.24}, {"member": "Cl", "r²SCAN+rVV10": 1.65, "RPBE": 1.69, "rev-vdW-DF2": 1.54, "HSE06": 1.67}], "agreement": {"margin": 0.03, "all methods": {"on_each_member's_sign": {"agree": 2, "disagree": 0}, "on_each_pair's_order": {"agree": 1, "disagree": 0}}, "RPBE against r²SCAN+rVV10": {"on_each_member's_sign": {"agree": 2, "disagree": 0}, "on_each_pair's_order": {"agree": 1, "disagree": 0}, "mean_difference": 0.075, "mean_absolute_difference_as_percent_of_the_mean_size": 8.0, "mean_absolute_difference_in_changes_between_members_as_percent_of_their_mean_size": 3.7}, "rev-vdW-DF2 against r²SCAN+rVV10": {"on_each_member's_sign": {"agree": 2, "disagree": 0}, "on_each_pair's_order": {"agree": 1, "disagree": 0}, "mean_difference": -0.05, "mean_absolute_difference_as_percent_of_the_mean_size": 6.4, "mean_absolute_difference_in_changes_between_members_as_percent_of_their_mean_size": 6.4}, "HSE06 against r²SCAN+rVV10": {"on_each_member's_sign": {"agree": 2, "disagree": 0}, "on_each_pair's_order": {"agree": 1, "disagree": 0}, "mean_difference": 0.0, "mean_absolute_difference_as_percent_of_the_mean_size": 2.1, "mean_absolute_difference_in_changes_between_members_as_percent_of_their_mean_size": 2.1}}}, {"quantity": "the energy to take off LaX₃(g), in eV", "methods_and_checks": ["r²SCAN+rVV10. Each value is one local removal from the lowest structure that a search found, with ligands from within 5 Å. What stays behind was only relaxed, so a value is an upper bound, and can jump by several eV between members with the atom that was within reach and how well its hole heals. All the methods share those structures, so their agreement doesn't make such a jump a trend in etching. None has been checked against a measurement. RPBE, rev-vdW-DF2 and HSE06 are single points on the r²SCAN+rVV10 structures and lattice, and of those only rev-vdW-DF2 has dispersion. The cell keeps the untreated lattice, so a modified layer can be strained. Energies have no zero-point, thermal or spin–orbit terms, and none is a barrier."], "members": [{"member": "F", "note": "Bonds cut: 3 La–O and 8 La–F. It had 3 of its 3 ligands already.", "r²SCAN+rVV10": 8.26, "RPBE": 5.49, "rev-vdW-DF2": 7.45, "HSE06": 7.04}, {"member": "Cl", "note": "Bonds cut: 7 La–Cl and 1 La–O. It had 3 of its 3 ligands already.", "r²SCAN+rVV10": 5.23, "RPBE": 2.95, "rev-vdW-DF2": 4.82, "HSE06": 4.21}], "agreement": {"margin": 0.03, "all methods": {"on_each_member's_sign": {"agree": 2, "disagree": 0}, "on_each_pair's_order": {"agree": 1, "disagree": 0}}, "RPBE against r²SCAN+rVV10": {"on_each_member's_sign": {"agree": 2, "disagree": 0}, "on_each_pair's_order": {"agree": 1, "disagree": 0}, "mean_difference": -2.52, "mean_absolute_difference_as_percent_of_the_mean_size": 37.4, "mean_absolute_difference_in_changes_between_members_as_percent_of_their_mean_size": 16.2}, "rev-vdW-DF2 against r²SCAN+rVV10": {"on_each_member's_sign": {"agree": 2, "disagree": 0}, "on_each_pair's_order": {"agree": 1, "disagree": 0}, "mean_difference": -0.61, "mean_absolute_difference_as_percent_of_the_mean_size": 9.0, "mean_absolute_difference_in_changes_between_members_as_percent_of_their_mean_size": 13.2}, "HSE06 against r²SCAN+rVV10": {"on_each_member's_sign": {"agree": 2, "disagree": 0}, "on_each_pair's_order": {"agree": 1, "disagree": 0}, "mean_difference": -1.12, "mean_absolute_difference_as_percent_of_the_mean_size": 16.6, "mean_absolute_difference_in_changes_between_members_as_percent_of_their_mean_size": 6.6}}}]}